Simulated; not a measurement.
{"formula": "RaSrI4", "space_group": "R-3m", "property": "effective masses", "method": {"name": "r²SCAN+rVV10 without spin–orbit coupling or phonons, as the bare bands' conductivity masses, averaged over each edge's carriers at 300 K", "program": "The DFT code and BoltzTraP2 26.3.1", "known_error": "In our tests against HSE06 with spin–orbit coupling, r²SCAN's mean masses were 8% off for the electrons of 12 semiconductors and 13% off for the holes of nine, which were mostly too light."}, "notes": ["A carrier's mass is the harmonic mean over directions.", "The distance to the next band is the least at one k-point, among the states within 0.1 eV of the edge.", "Spin–orbit coupling on its heavy atoms can change the masses markedly.", "Coordinates of k are in the reciprocal axes of the conventional cell.", "The remaining notes are on the crystal's structure and ground state.", "Nearly all the compounds of Ra from which the hull is built are copies of like elements' compounds, so a missing competing phase is likelier than usual.", "The gap of a halide in r²SCAN+rVV10 is typically 25 to 35% too narrow, by our tests."], "values": {"electron_mass_mₑ": 0.53, "electron_masses_by_direction_mₑ": {"in the ab plane": 0.54, "along c": 0.52}, "electron_density_of_states_mass_mₑ": 1.1, "effective_density_of_conduction_states_at_300_K_per_cm3": 3.1e+19, "conduction_bottom_at": "zone-boundary point k = (0, 0.5, 1)", "distance_to_the_next_conduction_band_eV": 1.01, "hole_mass_mₑ": 0.8, "hole_masses_by_direction_mₑ": {"in the ab plane": 0.77, "along c": 0.85}, "hole_density_of_states_mass_mₑ": 2.6, "effective_density_of_valence_states_at_300_K_per_cm3": 1.1e+20, "valence_top_at": "zone-boundary point k = (0, 0.5, 1)", "distance_to_the_next_valence_band_eV": 0.26}, "structure": {"cell": {"a": 5.817, "c": 28.191}, "sites": [["Ra", "3a", 0, 0, 0], ["Sr", "3b", 0, 0, 0.5], ["I", "6c", 0, 0, 0.1297], ["I", "6c", 0, 0, 0.3795]], "relaxed_in": "r²SCAN+rVV10", "starting_structure": "a guess, made by putting other elements into another crystal's structure, with its cell estimated from like compounds, by learned potentials and a fit to DFT's volumes"}, "ground_state": {"method": "r²SCAN+rVV10", "program": "dft", "energy_above_hull_meV_per_atom": 53, "magnetic_order": "none"}, "run_times": {"this_property": ["r²SCAN+rVV10 single point with band energies (6 atoms, 32 k-points, bands at 28 k-points): 39 s on 4 vCPUs (Intel Xeon).", "r²SCAN+rVV10 single point with band energies, 5 runs (6 atoms, 32 k-points): from 26 s (bands at 255 k-points) to 45 s (bands at 320 k-points) on 16 vCPUs (Intel Xeon), summing to 2.8 min.", "BoltzTraP2, band interpolation and Boltzmann transport (6 atoms, 4 bands, 573 irreducible k-points): 18 s on 4 vCPUs (AMD EPYC).", "Together these used 48 vCPU-minutes."]}}